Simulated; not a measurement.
{"formula": "HfTa2Sb", "space_group": "Cmcm", "property": "orbital make-up of the electronic states", "method": {"name": "r²SCAN, with Löwdin's projections of the states", "program": "our DFT code", "known_error": "In our tests on 61 crystals, our DFT code and VASP agreed within 0.05 eV on a centre and 1 point on a share nine times in ten, but another choice of orbitals often changes a share by 10 to 60% of itself, and typically moves a centre by 0.1 eV, or by 0.3 for an early metal's d and 0.7 for a metal's p."}, "notes": ["Our DFT code projects the states on free atoms' orbitals, made orthogonal by Löwdin's method, and our own script averages over energy, so counts and shares are approximate.", "A shell's centre is the mean energy of the middle 80% of its filled states, over all its element's atoms, and its marks are the means around their 10% and 90% points. Its count includes its share of the bonds, so a formally empty shell has one too.", "Energies are from the Fermi level, and states are counted down to −17 eV. A shell may have gaps between its marks, so its centre is a mean and needn't be a level. Weight in a distant band can pull a mark far out, and the centre too.", "Densities of states are of both spins, and are converged to about 5%, except beside narrow peaks and in dips. Those at the Fermi level are averaged over about 0.1 eV, so beside a steep edge they take in its tail.", "The rest of the states lies in shells that aren't named, such as most elements' outer s, or in no orbital, as between the atoms. Most metals' empty p shells aren't projected on, so their neighbours' counts and shares take in part of that weight.", "These states are calculated without spin–orbit coupling, which would split Hf 5d, Sb 5p and Ta 5d."], "values": {"filled_shells": {"Hf 5d": {"electrons_per_atom": 3.3, "centre_eV": -2.34, "lower_mark_eV": -6.8, "upper_mark_eV": -0.4}, "Ta 5d": {"electrons_per_atom": 4.1, "centre_eV": -2.03, "lower_mark_eV": -4.5, "upper_mark_eV": -0.5}, "Sb 5s": {"electrons_per_atom": 1.4, "centre_eV": -10.88, "lower_mark_eV": -11.8, "upper_mark_eV": -7.4}, "Sb 5p": {"electrons_per_atom": 3.5, "centre_eV": -4.28, "lower_mark_eV": -6.3, "upper_mark_eV": -2.0}}, "states_at_the_fermi_level_per_eV_per_atom": 0.47, "mean_states_per_eV_per_atom_in_ranges_from_the_fermi_level": {"−1.5 to 0 eV": 0.88, "−0.3 to 0 eV": 0.5, "0 to 0.3 eV": 0.5, "0 to 1.5 eV": 0.55}, "shares_at_the_fermi_level_percent": {"Ta 5d": 52, "Hf 5d": 34, "Sb 5p": 5, "Sb 5s": 1, "the rest": 7}, "states_at_the_fermi_level_per_eV_per_atom_of_its_element": {"Hf 5d": 0.65, "Ta 5d": 0.49, "Sb 5s": 0.012, "Sb 5p": 0.1}}, "structure": {"cell": {"a": 3.574, "b": 19.752, "c": 4.51}, "sites": [["Hf", "4c", 0, 0.1896, 0.25], ["Ta", "4c", 0, 0.5623, 0.25], ["Ta", "4c", 0, 0.9478, 0.25], ["Sb", "4c", 0, 0.3365, 0.25]], "relaxed_in": "r²SCAN", "starting_structure": "a guess, made by putting other elements into another crystal's structure, and relaxing or resizing it with learned potentials"}, "ground_state": {"method": "r²SCAN", "program": "our DFT code", "energy_above_hull_meV_per_atom": 0, "magnetic_order": "none"}, "notes_on_the_results": {"notes": ["Within 1.5 eV of the Fermi level the density of states, per eV and atom and averaged over about 0.1 eV, is highest (1.30) at −1.35 eV. It stays above half of that from −1.93 to −0.28 eV, which reaches beyond those 1.5 eV. Within 1.5 eV of the Fermi level it is lowest (0.41) at +0.45 eV."]}, "run_times": {"this_property": ["Our DFT code, r²SCAN single point with density of states (8 atoms, 800 k-points, 5,415-point k-mesh for the density of states): 49 s on 16 vCPUs (AMD EPYC)."]}}